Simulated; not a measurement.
{"reaction": "RhCl(CO)2 + CH3 → Rh(CO)2 + CH3Cl", "what": "Abstraction in the gas: CH3 takes Cl from Rh.", "about": "One reaction of two uncharged molecules in the gas. The first is a precursor for atomic layer or chemical vapour deposition, a fragment of one or the product of its earlier exchanges, and the other a co-reactant, etchant, by-product or radical that it may meet. Such reactions run where doses overlap, and are only analogues of those on a surface. The reaction was listed by rule, so the same pair may react faster in another way, and its molecules may never have been made. Each is taken as a monomer, though some, such as BH3 and many of Al's, dimerise. Formulas show which atoms are joined, and no multiple bonds.", "method": {"program": "PySCF 2.15.1, in Gaussian basis sets with density fitting. Elements beyond Kr have scalar-relativistic core potentials, and lighter ones no relativity.", "search": "The learned potential OrbMol-v2 searched each molecule's shapes, conformers and spins. It sought the path from random guesses with the bonds half made, and by drawing the free molecules together, and followed each saddle down on both sides. Isomers of one complex are taken to interconvert freely.", "structures": "The lowest few forms of each molecule and the lowest path's saddles were relaxed in ωB97X-D3(BJ), in def2-TZVP with def2-SVP on C and H. So were that path's intermediates, and the reactants' complex and the deepest one where the potential binds them by over 34 kJ/mol, in one whole spin. That functional also gave the harmonic vibrations (by finite differences), the dipoles, the Mayer bond orders and the Hirshfeld charges, whose free atoms are spherical, spin-restricted Hartree–Fock ones.", "energies": "Single points on those structures in def2-TZVPD, with no counterpoise correction. ωB97M-V is the main method, and each molecule has the spin that is lowest in it. Open shells are unrestricted, and so is a singlet saddle, pair's complex or molecule with a partly filled d shell, where ωB97X-D3(BJ) finds that lower. Those states were tested for stability only in that functional, from which the others start. The d⁰ molecules of Cr, Ru and Os were tested too, unless a doubt says otherwise, but are taken as open shells only where all four functionals prefer that by 8 kJ/mol or more, since exact exchange favours it. Other singlet molecules are restricted and untested. r²SCAN has no exact exchange, and usually puts barriers too low. Spin–orbit coupling is left out, but for the levels of free O, OH and halogen atoms, which are from separate first-order PBE0 runs in our DFT code.", "CCSD(T)": "On restricted Hartree–Fock orbitals with a frozen core, in def2-TZVPP, plus MP2's change on going to def2-QZVPP. It isn't extrapolated to a complete basis. Transition metals' outer s and p shells, and the d shells of Ga to Br and In to I, are correlated in these valence bases with no counterpoise correction, which overbinds their saddles and complexes (by up to 26 kJ/mol, or 39%, in a few tests in MP2).", "thermal_terms": "Ideal gases at 1 bar, of rigid rotors with unscaled harmonic vibrations, each in one conformer. The entropy of modes under about 100 cm⁻¹ is damped by Grimme's formula. All the methods share these terms.", "rates": "Transition-state theory from the free reactants over each saddle, with Eckart's tunnelling. That is in series with their meeting, as hard spheres 5 Å across, and with the products' parting, by detailed balance with such a meeting (or for a single product, with its falling apart at kT/h). They're forward rates, in the limit of high pressure, with any complex in a steady state. An error of 10 kJ/mol changes one eightfold at 300 °C. The shared entropies' error can be tenfold too, and isn't in the spread."}, "known_errors": ["Against measurements on small molecules, ωB97M-V missed three of our five marks. Its reaction enthalpies are off by 7 kJ/mol on average (8%) in 27 cases with no transition metal, which passed, and by 20 (24%) in 14 with one, which missed. Its 16 rates of abstraction are off threefold on average, which passed. Its 12 other rates are off twentyfold, and their changes between like cases by 106%, which missed. The worst are its only two of transition metals: Ti(NMe2)4 with NH3 is ten million times too slow, for no known reason, and Fe(CO)4 with H2, which changes spin, 20,000 times too fast. Its 20 activation energies are off by 7 kJ/mol (42%), which missed. In that order CCSD(T), which lacks that Ti case, is off by 6%, 16%, elevenfold, eightfold and 21%. Four more cases have no calculated rate. Nearly all the rates are of silanes and germanes, and none is of Mo, W, Ru, Rh or Ir, nor of an exchange between centres, a silylation, an addition to an oxo or a transfer of O.", "In 47 random cases with a rate, most of them small, a separate search from other random starts gave one over ten times higher in 1 (2%), by 300,000 times, and over ten times lower in 2.", "DFT refines only the potential's lowest saddle for a stage, unless that fails. "], "molecules": {"RhCl(CO)2": {"spin": "singlet", "reacting_bonds": ["Rh–Cl 2.24 Å, order 0.84"], "charges_e": ["Rh +0.27"], "dipole_D": 3.4, "symmetry_number": 1}, "CH3": {"spin": "doublet", "dipole_D": 0.0, "symmetry_number": 6}, "Rh(CO)2": {"spin": "doublet", "charges_e": ["Rh +0.03"], "dipole_D": 0.02, "symmetry_number": 2}, "CH3Cl": {"spin": "singlet", "reacting_bonds": ["C–Cl 1.77 Å, order 0.97"], "charges_e": ["C -0.08"], "dipole_D": 1.95, "symmetry_number": 3}}, "reaction_enthalpy_at_298_K_kJ_mol": {"ωB97M-V": -3.1, "PW6B95-D3(BJ)": -3.0, "PBE0-D3(BJ)": 12.3, "r²SCAN-D4": 61.7, "CCSD(T)": 30.7, "range": "64.8 kJ/mol, 292% of their mean size", "signs": "differ"}, "of_which_zero_point_kJ_mol": 14.6, "reaction_entropy_at_298_K_J_mol_K": -2.9, "ωB97M-V_reaction_free_energy_at_1_bar_kJ_mol": {"100 °C": -1.8, "200 °C": -0.9, "300 °C": 0.1, "400 °C": 1.4}, "paths": [{"whole_spin": "doublet", "tries": 264, "path": "The lowest that one search found. A lower one may exist.", "another_search": "Those tries were in two searches, and the other's path is 1.7 powers of ten slower at 300 °C in ωB97M-V.", "stages": [{"saddle_between": "the reactants' complex and the products' complex, by descents in DFT", "imaginary_mode_cm-1": "678i", "enthalpy_over_the_free_reactants_at_298_K_kJ_mol": {"ωB97M-V": 29.2, "PW6B95-D3(BJ)": 20.9, "PBE0-D3(BJ)": 23.7, "r²SCAN-D4": 27.6, "CCSD(T)": 35.2, "range": "14.3 kJ/mol, 52% of their mean size", "signs": "agree"}, "of_which_zero_point_kJ_mol": 11.8, "entropy_at_298_K_J_mol_K": -138.5, "parting": ["Rh–Cl 2.36 Å, order 0.49"], "forming": ["C–Cl 2.08 Å, order 0.62"], "other_bonds_between_the_two": ["Rh–C 2.41 Å, order 0.32"], "charge_on_the_first_reactants_atoms_e": -0.11, "spin_on_them": 0.79, "structure_Å": "Rh 0.00 0.00 0.00; C -0.55 1.65 0.76; O -0.89 2.67 1.15; C -0.35 0.57 -1.76; O -0.58 0.99 -2.80; Cl 0.71 -1.41 1.75; C 0.77 -2.28 -0.14; H -0.20 -2.36 -0.65; H 1.59 -1.89 -0.75; H 1.04 -3.25 0.30"}], "lowest_complexes_found": [{"what": "the reactants' complex", "enthalpy_over_the_free_reactants_at_298_K_kJ_mol": {"ωB97M-V": -123.2, "PW6B95-D3(BJ)": -110.0, "PBE0-D3(BJ)": -104.7, "r²SCAN-D4": -92.2, "range": "31.0 kJ/mol, 29% of their mean size", "signs": "agree"}, "entropy_at_298_K_J_mol_K": -139.0, "parting": ["Rh–Cl 2.32 Å, order 0.91"], "forming": ["C–Cl 4.28 Å, order 0.06"], "other_bonds_between_the_two": ["Rh–C 2.06 Å, order 1.04"], "charge_on_the_first_reactants_atoms_e": 0.14, "spin_on_them": 0.93}]}], "rates": {"°C": [100, 200, 300, 400], "log10_rate_constant_cm3_per_molecule_and_s": {"ωB97M-V": [-17.7, -16.8, -16.2, -15.7], "PW6B95-D3(BJ)": [-16.5, -15.9, -15.4, -15.1], "PBE0-D3(BJ)": [-16.9, -16.2, -15.7, -15.3], "r²SCAN-D4": [-18.4, -16.9, -16.1, -15.7], "CCSD(T)": [-18.5, -17.5, -16.7, -16.2], "range": [2.0, 1.6, 1.3, 1.1]}, "ωB97M-V_log10_chance_per_collision": [-8.5, -7.6, -7.0, -6.6], "ωB97M-V_limited_at_300_°C_by": "a saddle", "ωB97M-V_tunnelling_factor_at_the_highest_saddle": [1.4, 1.2, 1.1, 1.1]}, "doubts": ["Some of these results are doubtful; see the notes after them."], "notes_on_the_results": {"doubts": ["At 100 °C and 1 bar a complex's free energy in ωB97M-V is 69 kJ/mol under both the free reactants' and the products'. So once collisions have cooled it the pair can be held there, and the products may come far more slowly than this rate, which counts only free reactants."]}, "run_times": ["search over shapes, conformers and spins, with the learned potential OrbMol-v2, 4 runs (4 to 6 atoms): 13 to 26 s each on 4 vCPUs (AMD EPYC, Intel Xeon).", "ωB97X-D3(BJ) relaxations and vibrations, and single points in four functionals, in PySCF, 2 runs (5 to 6 atoms): 289 to 1,873 s each on 16 vCPUs (AMD EPYC, Intel Xeon).", "ωB97X-D3(BJ) relaxations and vibrations, and single points in four functionals, in PySCF, 2 runs (4 to 5 atoms): 17 to 38 s each on 4 vCPUs (AMD EPYC).", "search for a reaction's path, with the learned potential OrbMol-v2, 2 runs (10 atoms): 265 to 692 s each on 16 vCPUs (AMD EPYC).", "ωB97X-D3(BJ) saddle search and vibrations, and single points in four functionals, in PySCF, 2 runs (10 atoms): 1,602 to 1,644 s each on 8 vCPUs (AMD EPYC).", "ωB97X-D3(BJ) relaxation of a complex, its vibrations, and single points in four functionals, in PySCF, 2 runs (10 atoms): 880 to 910 s each on 8 vCPUs (AMD EPYC).", "CCSD(T) in a triple-zeta basis, and MP2 in that and a quadruple-zeta one, in PySCF, 2 runs (10 atoms): 5,055 to 5,425 s each on 32 vCPUs (AMD EPYC).", "CCSD(T) in a triple-zeta basis, and MP2 in that and a quadruple-zeta one, in PySCF, 2 runs (5 to 6 atoms): 564 to 988 s each on 8 vCPUs (AMD EPYC).", "CCSD(T) in a triple-zeta basis, and MP2 in that and a quadruple-zeta one, in PySCF, 2 runs (4 to 5 atoms): 11 to 18 s each on 4 vCPUs (AMD EPYC)."]}